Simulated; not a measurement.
{"material": "amorphous Sr₄₁Si₃₈Al₂₁ oxide", "family": "silicate, aluminate and oxynitride glasses", "design": {"Al": 21, "Mg": 0, "Sr": 41, "La": 0, "Y": 0, "Sc": 0, "Ta": 0, "Ti": 0, "nitrogen": 0}, "nominal_atomic_percent": {"Sr": 16.5, "Si": 15.29, "Al": 8.45, "O": 59.76}, "method": "One small cell of this glass, which a learned potential quenched from the melt. r²SCAN in the DFT code relaxed the atoms without spin, in a cell whose volume the potential had set, and HSE06 was run on the result. A gap lies between a cell's highest filled and lowest empty levels at Γ, so tail and defect states count. The formation energy is from the elements' crystals and O₂ and N₂ molecules, with no correction. The quench is many orders of magnitude faster than any real melt's, and the glass has no hydrogen or pores, so a deposited film may be denser or lighter. This composition may crystallise or unmix when it is really melted.", "check_against_measurements": "None of these values has been checked against measurements.", "atoms_in_the_cell": {"Al": 6, "O": 46, "Si": 12, "Sr": 13}, "shows_crystalline_order": false, "formation_energy_ev_per_atom": -3.164, "r2scan_gap_ev": 4.122, "hse06_gap_ev": 5.142, "relaxation": {"converged": true, "steps": 7, "energy_change_ev": -0.059, "largest_force_left_ev_per_angstrom": 0.021}, "structure_from_the_learned_potential": {"cubic_cell_side_angstrom": 10.498, "positions_angstrom": {"Al": [[4.226, 9.1, 3.807], [6.714, 8.879, 5.573], [7.957, 2.464, 8.17], [1.815, 5.676, 0.466], [6.668, 1.295, 0.357], [4.216, 6.402, 5.507]], "O": [[0.666, 2.372, 9.965], [3.833, 6.897, 7.156], [8.885, 3.586, 9.178], [4.148, 3.702, 7.739], [1.995, 7.369, 0.033], [2.507, 0.764, 9.081], [0.251, 8.119, 4.758], [7.321, 1.153, 9.146], [4.504, 5.721, 2.593], [7.617, 5.291, 0.897], [10.12, 7.697, 7.346], [8.623, 7.364, 9.942], [9.704, 3.575, 1.238], [7.102, 9.094, 3.745], [9.401, 6.882, 2.032], [0.017, 0.081, 8.683], [1.945, 9.913, 6.022], [4.956, 9.077, 2.204], [6.446, 7.932, 7.111], [8.51, 9.214, 5.926], [8.995, 2.099, 6.811], [7.202, 2.791, 1.078], [5.06, 7.873, 4.839], [3.146, 4.682, 10.425], [6.947, 7.688, 1.516], [8.202, 4.207, 3.258], [5.679, 6.408, 9.088], [0.722, 10.464, 3.66], [2.553, 8.638, 3.707], [1.096, 2.297, 7.38], [2.964, 3.447, 3.071], [4.956, 2.334, 5.794], [4.335, 0.311, 4.253], [6.786, 1.54, 3.988], [10.368, 4.545, 6.789], [8.642, 6.64, 5.357], [4.504, 8.796, 8.822], [0.489, 5.011, 9.957], [5.017, 1.699, 10.48], [0.16, 2.748, 4.905], [1.787, 5.681, 2.265], [2.865, 5.614, 4.691], [6.104, 10.481, 6.085], [6.717, 3.557, 7.523], [7.15, 10.334, 1.23], [5.415, 5.061, 5.703]], "Si": [[3.113, 5.064, 3.122], [8.27, 6.845, 0.902], [1.382, 9.348, 4.643], [10.152, 3.645, 10.178], [6.597, 9.169, 2.196], [8.151, 3.911, 1.701], [9.52, 7.91, 5.859], [5.319, 3.721, 6.65], [1.043, 1.293, 8.734], [5.136, 7.518, 8.038], [5.636, 1.07, 4.931], [10.346, 2.974, 6.47]], "Sr": [[2.414, 1.821, 4.84], [6.79, 6.071, 3.704], [1.84, 8.788, 8.27], [8.48, 9.387, 8.561], [4.45, 7.308, 0.559], [8.965, 0.877, 4.447], [10.341, 5.183, 4.045], [2.911, 2.325, 0.819], [4.759, 0.69, 8.271], [5.487, 4.167, 9.933], [0.779, 8.319, 1.92], [8.439, 5.849, 7.887], [2.129, 4.913, 7.931]]}}, "structure_relaxed_by_dft": {"cubic_cell_side_angstrom": 10.498, "positions_angstrom": {"Al": [[4.227, 9.097, 3.82], [6.723, 8.878, 5.576], [7.961, 2.448, 8.177], [1.811, 5.683, 0.457], [6.658, 1.291, 0.361], [4.223, 6.4, 5.517]], "O": [[0.684, 2.406, 9.921], [3.841, 6.904, 7.164], [8.879, 3.589, 9.17], [4.156, 3.726, 7.752], [2.004, 7.37, 0.007], [2.517, 0.775, 9.092], [0.27, 8.105, 4.766], [7.321, 1.141, 9.153], [4.484, 5.722, 2.571], [7.62, 5.297, 0.878], [10.121, 7.709, 7.344], [8.627, 7.398, 9.96], [9.704, 3.572, 1.217], [7.111, 9.096, 3.747], [9.376, 6.863, 2.062], [0.038, 0.08, 8.694], [1.964, 9.897, 6.026], [4.957, 9.106, 2.217], [6.461, 7.931, 7.123], [8.524, 9.207, 5.917], [9.01, 2.083, 6.829], [7.198, 2.795, 1.06], [5.072, 7.87, 4.845], [3.114, 4.656, 10.414], [6.932, 7.692, 1.517], [8.212, 4.201, 3.235], [5.656, 6.409, 9.097], [0.728, 10.453, 3.676], [2.558, 8.626, 3.701], [1.112, 2.261, 7.341], [2.913, 3.47, 3.047], [4.951, 2.323, 5.805], [4.328, 0.31, 4.269], [6.764, 1.557, 3.967], [10.382, 4.529, 6.815], [8.654, 6.622, 5.358], [4.513, 8.803, 8.825], [0.459, 5.042, 9.96], [5.009, 1.689, 10.483], [0.148, 2.745, 4.904], [1.771, 5.72, 2.257], [2.871, 5.621, 4.691], [6.119, 10.488, 6.086], [6.712, 3.524, 7.523], [7.15, 10.335, 1.244], [5.421, 5.052, 5.71]], "Si": [[3.096, 5.083, 3.115], [8.259, 6.853, 0.909], [1.398, 9.338, 4.648], [10.152, 3.659, 10.158], [6.596, 9.172, 2.212], [8.156, 3.912, 1.68], [9.525, 7.899, 5.85], [5.32, 3.713, 6.655], [1.056, 1.299, 8.716], [5.149, 7.527, 8.047], [5.64, 1.069, 4.928], [10.345, 2.964, 6.469]], "Sr": [[2.391, 1.811, 4.839], [6.774, 6.038, 3.692], [1.849, 8.795, 8.266], [8.482, 9.41, 8.539], [4.448, 7.352, 0.565], [8.942, 0.875, 4.442], [10.332, 5.17, 4.032], [2.911, 2.31, 0.832], [4.762, 0.703, 8.259], [5.477, 4.176, 9.95], [0.769, 8.255, 1.938], [8.466, 5.861, 7.917], [2.147, 4.917, 7.958]]}}, "run_times": ["a learned potential's quench at 7 K/ps in LAMMPS, 4 melts to a run, 4 runs (400 atoms): 2,440 to 3,563 s each on 4 vCPUs (AMD EPYC, Intel Xeon).", "a learned potential's quench of 6 small cells in LAMMPS (77 atoms): 204 s on 4 vCPUs (AMD EPYC).", "r²SCAN relaxation, 6 runs (77 to 82 atoms): 26 to 107 s each on 16 vCPUs (AMD EPYC, Intel Xeon).", "r²SCAN single point, 6 runs (77 to 82 atoms): 6 to 23 s each on 16 vCPUs (AMD EPYC, Intel Xeon).", "HSE06 single point, 6 runs (77 to 82 atoms): 11 to 57 s each on 16 vCPUs (AMD EPYC, Intel Xeon)."]}